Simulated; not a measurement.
{"material": "P2₁/c Pt₅Se₄(001) on P-4m2 InGaSb₂(100) [zincblende (110)]", "family": "metals on semiconductors and insulators", "design": {"substrate": "InGaSb2", "film": "Pt5Se4", "fit": 1}, "method": "One abrupt interface between two stoichiometric slabs in vacuum, at 0 K, with the film strained to the substrate. Indices are on the axes of each space group's standard setting. Each crystal was relaxed beforehand in r²SCAN+rVV10 in VASP. The learned potential PET-MAD ranked its faces and endings, and with D3 chose the arrangement, and but for magnetic metals and some other magnets set the film's thinning and inner displacements and each slab's far face, which DFT holds as they are. r²SCAN+rVV10 in our DFT code (PAW, 480 eV, dipole correction) relaxed up to 6 Å on each side of the interface, and the same atoms of each slab alone, for up to three pairs of endings. The values are those of the pair with the highest work of separation less the cost of its two cuts, which is the potential's less what the bare slabs gain in DFT. Band edges are those of the unstrained bulk crystals in HSE06, plus any spin–orbit shift from r²SCAN in VASP, lined up by the atoms' potentials in each slab's middle, and followed to the interface along any field there.", "check_against_measurements": {"summary": "The barriers were compared with published measurements on 249 pairs, whatever face was measured and with a pair's two barriers related by its measured gap, and were 0.45 eV off for electrons and 0.53 for holes (root mean square), with the largest misses on wide gaps. Their differences between two substrates under one metal beat predicting none, though for electrons only narrowly without the gaps of over 5 eV, but those between two metals on one substrate didn't: they were 0.44 eV off against 0.38, though 70% of those measured at 0.2 eV or more had the right sign. The works were compared with those of 62 pairs, mostly from liquid drops on ceramics or glass and then raised by 28% (the median by which the solid metals' calculated surface energies exceed their liquids' measured surface tensions), and were 0.76 J/m² too high on average, most of all on nitrides, SiC and diamond, and their differences were worse than predicting none (1.04 against 0.54 J/m²). The dipole is unchecked. Where two metals' barriers were calculated to differ by 0.65 eV or more, the measured difference was typically a third of that, so a ranking of metals is the calculation's, and may not hold in real contacts. The 25 electron barriers that were calculated at 0.6 eV or less, with 1.5 eV or more for holes, were 0.5 eV too low on average. About a fifth of the library was added after this comparison: most of its magnets, ordered alloys and semimetals, every crystal of over 24 atoms, and those with Pr, Nd or a noble gas. Eleven electron barriers with those metals, seven of them Cr's, were then 0.77 eV off, or 0.43 without Cr on BN, which was 2.2 eV too low. Three more were stopped unfinished.", "properties": {"electron barrier": {"bar": "missed, with an error in a change of substrate of 0.63 eV, against a bar of 0.40 and 1.31 for predicting no change", "least_change_taken_as_resolved": "0.65 eV"}, "hole barrier": {"bar": "missed, with an error in a change of substrate of 0.80 eV, against a bar of 0.40 and 1.71 for predicting no change", "least_change_taken_as_resolved": "0.8 eV"}}, "failed": {"a barrier's change between two metals on one substrate": "an error of 0.44 eV, against a bar of 0.40 and 0.38 for predicting no change", "work of separation": "an error in a change of 1.04 J/m², against a bar of 0.45 and 0.54 for predicting no change"}}, "known_limit": "Against measurements of liquid metals on crystals with a gap, this method's works of separation did worse than predicting no change. They are those of ideal, clean faces, and can be many times the measured ones, above all on diamond, SiC and nitrides.", "warnings": ["Under this face, InGaSb₂'s ordered cell has planes with unlike shares of In and Ga, where a random alloy's are alike. So its bare levels and the values belong to this ordering and ending, and needn't be the alloy's.", "InGaSb₂ is a small ordered cell, which stands for a crystal whose mixed atoms are usually disordered. Its gap and band edges may differ from a random one's by a few tenths of an eV.", "Nothing tests how far the two crystals would react in time, or whether this interface could be grown. Other faces, endings or oxygen contents can give very different values."], "caution": "Some of these results are doubtful; see the notes after them.", "substrate": {"formula": "InGaSb2", "space_group": "P-4m2", "lattice_lengths_A": [4.445, 4.445, 6.388], "face": "(100)", "cells_in_the_ending": 1, "outer_planes_before_relaxing": "InSb, GaSb at 2.2 Å", "on_the_relaxed_bare_face": "each element's outermost atom lies at a depth of 0.0 Å for Sb, 0.7 Å for In and 2.4 Å for Ga", "hse06_gap_eV": 0.11, "r2scan_rvv10_gap_without_spin_orbit_coupling_eV": 0.06, "spin_orbit_coupling_included": true, "bare_ionisation_energy_eV": 4.44, "bare_electron_affinity_eV": 4.32}, "film": {"formula": "Pt5Se4", "space_group": "P2_1/c", "lattice_lengths_A": [6.603, 4.636, 11.174], "face": "(001)", "cells_in_the_ending": 1, "outer_planes_before_relaxing": "Pt, Se₂ at 0.3 Å, Pt₃ at 1.9 Å", "on_the_relaxed_bare_face": "each element's outermost atom lies at a depth of 0.0 Å for Pt and 0.1 Å for Se", "note": "The lattice lengths are the unstrained crystal's, and the bare levels the strained film's.", "bare_work_function_eV": 5.13}, "fit": "1 cell of Pt₅Se₄(001) on 1 of InGaSb₂(100), with [010] along [010], in 28.4 Å² and 47 atoms; the film is strained by −3.2% and −4.1% in the plane and +4.2% along its normal", "values": {"electron_barrier_eV": 0.17, "hole_barrier_eV": -0.06, "work_of_separation_J_per_m2": 0.97, "shortest_distance_across_A": 2.63, "interface_dipole_eV": 0.63}, "standard_errors": {"work_of_separation_J_per_m2": 0.13, "electron_barrier_eV": 0.23, "hole_barrier_eV": 0.23, "interface_dipole_eV": 0.2, "shortest_distance_across_A": 0.01}, "definitions": {"electron_barrier_eV": "The substrate's conduction edge less the Fermi level.", "hole_barrier_eV": "The Fermi level less the substrate's valence edge.", "work_of_separation_J_per_m2": "The energy to part the interface into two relaxed slabs, with the film still strained.", "shortest_distance_across_A": "The shortest distance between an atom of the substrate and one of the film.", "interface_dipole_eV": "How far joining raises the film's levels against the substrate's, from where a common vacuum level puts them.", "standard_errors": "Rough allowances for tied endings, a field in a slab, charge in r²SCAN's bands or a semimetal's gap on the k-mesh. They aren't statistical, and leave out the method's own error."}, "search": ["the learned potential PET-MAD, with D3's dispersion, relaxed 32 placings of 2 pairs of endings, and has a work of separation of 1.04 J/m² for this one", "InGaSb₂ ends, before relaxing and in one cell of its face, in InSb, GaSb at 2.2 Å", "Pt₅Se₄ ends, before relaxing and in one cell of its face, in Pt, Se₂ at 0.3 Å, Pt₃ at 1.9 Å", "InGaSb₂'s indices are on its ordered cell's axes, and its (100) is the (110) face of its parent zincblende"], "other_endings": ["in the same DFT with InGaSb₂ ending in GaSb, InSb at 2.2 Å, which ranks 0.25 J/m² behind: electron barrier −0.03 eV, hole barrier 0.14 eV, dipole +0.69 eV and work of separation 0.72 J/m², with a bare ionisation energy of 4.59 eV for InGaSb₂ and Pt–Ga nearest across (its joined cell's furthest atom, of Ga, moved 0.32 Å; less sure, for charge in r²SCAN's own bands and a negative barrier)", "another pair of endings ties with the first, in this ranking or in the potential's alone, so its values could have come first"], "bonding": "shortest distance across 2.63 Å (Pt–Sb, the film's atom first); contacts within 1.17 times their covalent radii and 0.7 Å of both atoms' shortest: Pt–Sb 3.5 per nm² at 2.63 Å, Se–In 7.0 per nm² at 2.89–2.92 Å", "structure": {"cell_A": [[4.445, 0.0, 0.0], [0.0, 6.388, 0.0], [0.0, 0.0, 51.2]], "symbols": "Ga Sb In Sb Ga Sb In Sb Ga Sb In Sb Ga Sb In Sb Ga Sb In Sb Pt Se Se Pt Pt Pt Se Se Pt Pt Se Se Pt Pt Pt Se Se Pt Pt Se Se Pt Pt Pt Se Se Pt", "substrate_atoms": 20, "positions_from_the_learned_potential_A": [[2.22, 2.76, 7.67], [4.44, 1.56, 6.81], [0.0, 0.08, 9.25], [2.22, 4.74, 9.41], [2.22, 3.19, 11.57], [0.0, 1.71, 11.57], [0.0, 0.0, 13.8], [2.22, 4.68, 13.8], [2.22, 3.19, 16.02], [0.0, 1.71, 16.02], [0.0, 0.0, 18.24], [2.22, 4.68, 18.24], [2.22, 3.19, 20.46], [0.0, 1.71, 20.46], [4.44, 0.03, 22.72], [2.21, 4.7, 22.65], [2.2, 3.21, 24.83], [4.43, 1.75, 24.94], [0.02, 0.05, 27.18], [2.21, 4.7, 26.99], [3.9, 3.36, 44.39], [0.81, 5.31, 44.35], [2.51, 1.42, 44.29], [2.37, 4.45, 42.62], [0.99, 2.26, 42.58], [3.88, 0.19, 42.66], [3.77, 3.19, 41.01], [1.04, 5.7, 41.01], [2.43, 1.23, 40.66], [0.2, 4.43, 38.91], [3.3, 6.38, 38.58], [1.56, 2.48, 38.53], [1.66, 5.5, 36.97], [3.15, 3.39, 36.94], [0.2, 1.27, 36.91], [0.31, 4.29, 35.35], [3.0, 0.39, 35.3], [1.66, 2.34, 34.97], [3.87, 5.56, 33.24], [0.77, 1.13, 32.88], [2.59, 3.56, 32.87], [2.4, 0.26, 31.28], [0.94, 4.5, 31.37], [3.91, 2.39, 31.18], [3.83, 5.41, 29.78], [1.06, 1.59, 29.42], [2.44, 3.53, 29.31]], "relaxed_positions_A": [[2.22, 2.76, 7.67], [4.44, 1.56, 6.81], [0.0, 0.08, 9.25], [2.22, 4.74, 9.41], [2.22, 3.19, 11.57], [0.0, 1.71, 11.57], [0.0, 0.0, 13.8], [2.22, 4.68, 13.8], [2.22, 3.19, 16.02], [0.0, 1.71, 16.02], [0.0, 0.0, 18.24], [2.22, 4.68, 18.24], [2.22, 3.19, 20.46], [0.0, 1.71, 20.46], [4.44, 0.04, 22.74], [2.22, 4.73, 22.63], [2.2, 3.24, 24.81], [4.43, 1.78, 24.95], [0.01, 0.03, 27.17], [2.21, 4.69, 27.01], [3.91, 3.34, 44.38], [0.82, 5.3, 44.34], [2.52, 1.4, 44.28], [2.38, 4.43, 42.61], [0.99, 2.25, 42.57], [3.88, 0.18, 42.65], [3.78, 3.18, 41.0], [1.05, 5.68, 41.0], [2.44, 1.21, 40.65], [0.21, 4.41, 38.9], [3.31, 6.37, 38.57], [1.57, 2.47, 38.52], [1.67, 5.49, 36.96], [3.16, 3.37, 36.93], [0.2, 1.26, 36.9], [0.31, 4.27, 35.34], [3.01, 0.37, 35.29], [1.67, 2.33, 34.96], [3.88, 5.55, 33.23], [0.78, 1.12, 32.87], [2.59, 3.56, 32.88], [2.4, 0.23, 31.28], [0.95, 4.46, 31.37], [3.9, 2.38, 31.21], [3.84, 5.36, 29.79], [1.05, 1.56, 29.43], [2.44, 3.48, 29.33]], "largest_force_eV_per_A": 0.026}, "notes_on_the_results": {"warnings": ["r²SCAN inverts InGaSb₂'s bands, at least with spin–orbit coupling, so its shifts are those of its p and s levels at Γ, which were told apart once beforehand. Its edges are less sure for that.", "The Fermi level has reached r²SCAN's own conduction band, whose carriers hold it back, so the barriers are less sure. The edges are read just behind the relaxed atoms.", "A negative barrier's size isn't reliable, since the edges were corrected after the charge had settled, and the k-mesh misses the band's extremum. It means that there is little or no barrier, and that the other is about the gap."]}, "run_times": ["structure search with the learned potential PET-MAD and D3 (47 atoms): 121 s on 16 vCPUs (AMD EPYC).", "r²SCAN+rVV10 potentials and edges of a bulk crystal in our DFT code (4 atoms): 4 s on 16 vCPUs (AMD EPYC).", "HSE06 band edges of a bulk crystal in our DFT code (4 atoms): 6 s on 16 vCPUs (AMD EPYC).", "r²SCAN+rVV10 relaxation of a slab in our DFT code, 5 runs (20 to 47 atoms): 43 to 172 s each on 16 vCPUs (AMD EPYC).", "r²SCAN+rVV10 single point of a slab in our DFT code, 5 runs (20 to 47 atoms): 29 to 465 s each on 16 vCPUs (Intel Xeon)."]}